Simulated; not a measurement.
{"formula": "K5SiO4(OH)", "space_group": "C2/m", "property": "effective masses", "method": {"name": "r²SCAN without spin–orbit coupling or phonons, as the bare bands' conductivity masses, averaged over each edge's carriers at 300 K", "program": "The DFT code and BoltzTraP2 26.3.1", "known_error": "We have no test on bands as narrow as its holes', whose masses depend strongly on the functional, and whose real carriers often hop as small polarons, while in our tests the electrons' masses of 12 semiconductors were 8% off HSE06's."}, "notes": ["A carrier's mass is the harmonic mean over directions.", "The distance to the next band is the least at one k-point, among the states within 0.1 eV of the edge.", "Coordinates of k are in the reciprocal axes of the conventional cell.", "The remaining notes are on the crystal's structure and ground state.", "The gap in r²SCAN is typically 20 to 30% too narrow, by our tests."], "values": {"electron_mass_mₑ": 0.53, "electron_masses_by_direction_mₑ": {"at 17° from [10−1]": 0.5, "along b": 0.51, "at 11° from [101]": 0.57}, "electron_density_of_states_mass_mₑ": 0.52, "effective_density_of_conduction_states_at_300_K_per_cm3": 9.3e+18, "conduction_bottom_at": "Γ", "distance_to_the_next_conduction_band_eV": 1.0, "hole_mass_mₑ": 14, "hole_masses_by_direction_mₑ": {"at 25° from the normal to the bc plane": 8.2, "along [10−1]": 17, "along b": 25}, "hole_density_of_states_mass_mₑ": 16, "effective_density_of_valence_states_at_300_K_per_cm3": 1.7e+21, "valence_top_at": "zone-boundary point k = (0, 1, 0)", "distance_to_the_next_valence_band_eV": 0.0}, "structure": {"cell": {"a": 7.041, "b": 10.273, "c": 11.445, "beta": 106.68}, "sites": [["K", "4g", 0, 0.1908, 0], ["K", "4i", 0.2232, 0, 0.4655], ["K", "4i", 0.2897, 0, 0.8993], ["K", "8j", 0.1531, 0.2605, 0.3046], ["H", "4h", 0, 0.292, 0.5], ["Si", "4i", 0.3299, 0, 0.1976], ["O", "4h", 0, 0.1982, 0.5], ["O", "4i", 0.0982, 0, 0.2031], ["O", "4i", 0.4854, 0, 0.3358], ["O", "8j", 0.1277, 0.3697, 0.8759]], "relaxed_in": "r²SCAN", "starting_structure": "a guess, made by putting other elements into another crystal's structure, and relaxing or resizing it with learned potentials"}, "ground_state": {"method": "r²SCAN", "program": "dft", "energy_above_hull_meV_per_atom": 0, "magnetic_order": "none"}, "run_times": {"this_property": ["r²SCAN single point with band energies, 5 runs (24 atoms, 30 k-points): from 6 s (bands at 42 k-points) to 76 s (bands at 320 k-points) on 16 vCPUs, summing to 3.1 min.", "BoltzTraP2, band interpolation and Boltzmann transport (24 atoms, 7 bands, 513 irreducible k-points): 7 s on 4 vCPUs (AMD EPYC).", "Together these used 50 vCPU-minutes."]}}